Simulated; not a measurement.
{"series": "Adsorption of compounds of Ta on hydroxylated monoclinic HfO₂(-111), with 2.3 terminal OH, 2.3 bridging OH and 2.3 H₂O per nm²", "what_changes": "the ligands", "about": "These values are gathered from the members' own records, and the series may have further members that aren't given here. A pair of members is compared in the methods that have both. The methods disagree on it if two put it in opposite orders, each by more than any stated margin, and it's otherwise too close to tell if one is within that margin. Signs are counted likewise. A percentage is null where the mean size is within the margin. Agreement between methods doesn't show that they're right.", "quantities": [{"quantity": "adsorption energy, in eV", "methods_and_checks": ["Plane-wave PAW DFT, with one adsorbate in a periodic slab's cell. A learned potential proposed the poses, r²SCAN+rVV10 relaxed the best, and the other functionals took its lowest structure, which they relaxed again on metals and left as it was elsewhere, so another form may be lower in them. Each value is for the lowest structure found in which the adsorbate stays whole, counted from the clean slab and the free adsorbate, and is negative for binding. A member that reacted in every start, or in effect in its lowest structure, is missing. Reactions weren't searched for and no barrier was calculated, so a member with no remark on a lower product may be only metastable too. Members can also differ in their cell, as each one's coverage shows, and unlike surfaces in their slab's thickness and in how fully they're ended."], "members": [{"member": "TaCl5", "note": "0.8 per nm²; Ta bonded to the surface's O at 1.86 Å, hydrogen-bonded, with 1 Hf–O and 1 O–H bonds of the slab opened; its class is unchecked against measurements", "r²SCAN+rVV10": -2.62, "rev-vdW-DF2": -2.18, "RPBE-D3": -2.05, "HSE06-D3": -2.91, "ωB97M-V": -2.78}, {"member": "Ta(NMe2)5", "note": "0.8 per nm²; hydrogen-bonded; its class is unchecked against measurements", "r²SCAN+rVV10": -0.96, "rev-vdW-DF2": -0.74, "RPBE-D3": -0.93, "HSE06-D3": -1.14, "ωB97M-V": -1.0}, {"member": "Ta(NtBu)(NEt2)3", "note": "0.6 per nm²; hydrogen-bonded; its class is unchecked against measurements", "r²SCAN+rVV10": -1.35, "rev-vdW-DF2": -1.1, "RPBE-D3": -1.31, "HSE06-D3": -1.55, "ωB97M-V": -1.38}], "agreement": {"margin": 0.05, "all methods": {"on_each_member's_sign": {"agree": 3, "disagree": 0}, "on_each_pair's_order": {"agree": 3, "disagree": 0}}, "rev-vdW-DF2 against r²SCAN+rVV10": {"on_each_member's_sign": {"agree": 3, "disagree": 0}, "on_each_pair's_order": {"agree": 3, "disagree": 0}, "mean_difference": 0.303, "mean_absolute_difference_as_percent_of_the_mean_size": 18.5, "mean_absolute_difference_in_changes_between_members_as_percent_of_their_mean_size": 13.3}, "RPBE-D3 against r²SCAN+rVV10": {"on_each_member's_sign": {"agree": 3, "disagree": 0}, "on_each_pair's_order": {"agree": 3, "disagree": 0}, "mean_difference": 0.213, "mean_absolute_difference_as_percent_of_the_mean_size": 13.0, "mean_absolute_difference_in_changes_between_members_as_percent_of_their_mean_size": 32.5}, "HSE06-D3 against r²SCAN+rVV10": {"on_each_member's_sign": {"agree": 3, "disagree": 0}, "on_each_pair's_order": {"agree": 3, "disagree": 0}, "mean_difference": -0.223, "mean_absolute_difference_as_percent_of_the_mean_size": 13.6, "mean_absolute_difference_in_changes_between_members_as_percent_of_their_mean_size": 6.6}, "ωB97M-V against r²SCAN+rVV10": {"on_each_member's_sign": {"agree": 3, "disagree": 0}, "on_each_pair's_order": {"agree": 3, "disagree": 0}, "mean_difference": -0.0767, "mean_absolute_difference_as_percent_of_the_mean_size": 4.7, "mean_absolute_difference_in_changes_between_members_as_percent_of_their_mean_size": 7.8}}}]}